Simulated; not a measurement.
{"formula": "TiTaMn", "space_group": "Imma", "property": "plasma frequency and Fermi velocity", "method": {"name": "r²SCAN", "program": "The DFT code and BoltzTraP2 26.3.1", "known_error": "In our tests on 28 metals, its plasma frequencies missed the measured ones by 13% in the median and were mostly too high, most of all in the magnets Fe and FeSn, at 1.7 and 2.6 times the measured."}, "notes": ["BoltzTraP2 interpolated the bands from 343 irreducible k-points. The sums over the Fermi surface are at 300 K, without spin–orbit coupling. The plasma frequency is Drude's, unscreened. All electrons are taken to have one mean free path λ, which isn't calculated. Correlations that make electrons heavier are left out.", "These are the figures of the magnetic order that is given, and can change much with that order.", "The remaining notes are on the crystal's structure and ground state.", "r²SCAN can give a metal moments that are too large, or that the real one lacks, and can choose the wrong order."], "values": {"plasma_frequency_eV": 3.52, "rms_fermi_velocity_1e5_m_per_s": 3.81, "resistivity_times_mean_free_path_1e-16_ohm_m2": 16.5, "lowest_plasma_frequency_eV": 2.95, "highest_plasma_frequency_eV": 4.17, "resistivity_times_mean_free_path_along_best_axis_1e-16_ohm_m2": 12.3, "resistivity_times_mean_free_path_along_worst_axis_1e-16_ohm_m2": 23.6, "spin_polarisation_of_current_percent": 26}, "structure": {"cell": {"a": 5.161, "b": 5.394, "c": 6.923}, "sites": [["Ti", "4e", 0, 0.25, 0.6178], ["Ta", "4a", 0, 0, 0], ["Mn", "4c", 0.25, 0.25, 0.25]], "relaxed_in": "r²SCAN", "starting_structure": "a guess, made by putting other elements into a known structure and scaling its cell"}, "ground_state": {"method": "r²SCAN", "program": "dft", "energy_above_hull_meV_per_atom": 123, "magnetic_order": "ferrimagnetic"}, "notes_on_the_results": {"notes": ["The plasma frequency is 4.17 eV along b, 3.32 along a and 2.95 along c, with a root mean square of 3.52.", "The resistivity times λ is 12.3 × 10⁻¹⁶ Ω m² along b, 17.1 along a and 23.6 along c, with a harmonic mean of 16.5.", "The mean plasma frequency is 2.80 eV for the majority spin and 2.13 eV for the minority spin, which add in squares. In these sums the two spins have 0.36 and 0.17 states per eV and atom, with root-mean-square velocities of 3.67 and 4.10 × 10⁵ m/s. With one relaxation time, the current's spin polarisation is 26%, in favour of the majority spin."]}, "run_times": {"this_property": ["r²SCAN single point with band energies, 3 runs (6 atoms, 10×10×10 k-mesh, spin-polarised): from 9 s (bands at 125 k-points) to 21 s (bands at 320 k-points) on 16 vCPUs, summing to 39 s.", "BoltzTraP2, band interpolation and Boltzmann transport, 2 runs (6 atoms, 14 bands): 9 s (125 irreducible k-points) and 10 s (343 irreducible k-points) on 4 vCPUs (AMD EPYC).", "Together these used 12 vCPU-minutes."]}}